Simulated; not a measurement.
{"formula": "Rb4PoSe", "space_group": "P4/mmm", "property": "band gap", "method": {"name": "HSE06, without phonons or spin–orbit coupling, but for the values that name the coupling", "program": "dft", "known_error": "We have no test against measurement on compounds of Po or At, and in our tests on 56 of Tl, Pb or Bi, HSE06 without spin–orbit coupling missed the measured gap by 0.5 eV on average, and was usually too wide."}, "notes": ["The change that spin–orbit coupling makes to the gap is from HSE06 made self-consistent with it.", "In our tests on 16 gaps under 4 eV, HSE06 with the coupling was 0.2 eV narrower than measured on average, and it can be 1 eV narrower in an ionic crystal.", "The remaining notes are on the crystal's structure and ground state.", "Nearly all the compounds of Po from which the hull is built are copies of like elements' compounds, so a missing competing phase is likelier than usual."], "structure": {"cell": {"a": 5.856, "c": 8.372}, "sites": [["Rb", "4i", 0, 0.5, 0.267], ["Po", "1a", 0, 0, 0], ["Se", "1d", 0.5, 0.5, 0.5]], "relaxed_in": "r²SCAN+rVV10", "starting_structure": "a guess, made by putting other elements into another crystal's structure, with its cell estimated from like compounds, by learned potentials and a fit to DFT's volumes"}, "values": {"band_gap_eV": 2.29, "gap_type": "direct", "valence_top_at": "Γ", "conduction_bottom_at": "Γ", "least_direct_gap_eV": 2.29, "band_gap_with_spin_orbit_eV": 1.71, "least_direct_gap_with_spin_orbit_eV": 1.71}, "ground_state": {"method": "r²SCAN+rVV10", "program": "dft", "energy_above_hull_meV_per_atom": 19, "band_gap_eV": 1.83, "band_gap_with_spin_orbit_eV": 1.33, "magnetic_order": "none"}, "notes_on_the_results": {"notes": ["The valence bands are as high at R, to within 0.01 eV."]}, "run_times": {"this_property": ["HSE06 single point with band energies, 2 runs (6 atoms, bands at 1 k-point): 13 s (18 k-points) and 16 s (32 k-points) on 16 vCPUs (Intel Xeon).", "HSE06+SOC single point with band energies (6 atoms, 18 k-points, bands at 1 k-point): 85 s on 16 vCPUs (Intel Xeon).", "Together these used 30 vCPU-minutes."]}}